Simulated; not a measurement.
{"series": "The head-to-tail 90° wall on (011), a twin that exchanges b and c, by the operation (a,c,b), moving so that each oxygen stays within its own tetrahedron of cations, in HfO₂, on its own relaxed lattice, with a defect at (0.5, 0.5, 0) of the non-polar parent's cell, in a supercell of 264 sites", "what_changes": "the defect", "about": "These values are gathered from the members' own records, and the series may have further members that aren't given here. A pair of members is compared in the methods that have both. The methods disagree on it if two put it in opposite orders, each by more than any stated margin, and it's otherwise too close to tell if one is within that margin. Signs are counted likewise. A percentage is null where the mean size is within the margin. Agreement between methods doesn't show that they're right.", "quantities": [{"quantity": "the defect's binding energy to the wall, in eV", "methods_and_checks": ["Plane-wave PAW DFT at 0 K in the DFT code. The structures are r²SCAN+rVV10's, and the other methods are single points on those, scaled to their own lattices. No measured binding energy was found. In cells of 1.5 to 2.25 times the area, those of 54 cases in wurtzites changed on average by 7% of their mean size (one more took another form), three in PbTiO₃ by 27% and nine in HfO₂ by 23%."], "members": [{"member": "Al in place of Hf, with a charge of −1", "note": "By symmetry the defect's site is alike in both domains, so the 0.03 eV between them comes from the cell's size, the walls' potential or a missed form. The potential steps by 0.10 V at the wall, and the periodic cell distorts that, which can move this charged defect's energies by about 0.05 eV. From 3 of its places all or part of the flat wall leant or moved, as it relaxed or in the search for lower forms. At its lowest place the wall is partway through a step. Holding it there costs more for a larger area, so the binding depends on the defects' spacing.", "PBEsol": 0.177, "LDA": 0.205}, {"member": "Gd in place of Hf, with a charge of −1", "note": "By symmetry the defect's site is alike in both domains, so the 0.03 eV between them comes from the cell's size, the walls' potential or a missed form. The potential steps by 0.10 V at the wall, and the periodic cell distorts that, which can move this charged defect's energies by about 0.05 eV. At 1 of its places the flat wall was no minimum, and all or part of it moved with no barrier.", "PBEsol": 0.17, "LDA": 0.192}, {"member": "La in place of Hf, with a charge of −1", "note": "By symmetry the defect's site is alike in both domains, so the 0.07 eV between them comes from the cell's size, the walls' potential or a missed form. The potential steps by 0.10 V at the wall, and the periodic cell distorts that, which can move this charged defect's energies by about 0.05 eV. At 2 of its places the flat wall was no minimum, and all or part of it moved with no barrier.", "PBEsol": 0.378, "LDA": 0.42}, {"member": "Si in place of Hf, neutral", "note": "From 3 of its places all or part of the flat wall leant or moved, as it relaxed or in the search for lower forms.", "PBEsol": 0.737, "LDA": 0.709}, {"member": "Y in place of Hf, with a charge of −1", "note": "The potential steps by 0.10 V at the wall, and the periodic cell distorts that, which can move this charged defect's energies by about 0.05 eV. From 1 of its places all or part of the flat wall leant or moved, as it relaxed or in the search for lower forms.", "PBEsol": 0.088, "LDA": 0.105}, {"member": "Zr in place of Hf, neutral", "PBEsol": 0.044, "LDA": 0.049}], "agreement": {"margin": 0.02, "all methods": {"on_each_member's_sign": {"agree": 6, "disagree": 0}, "on_each_pair's_order": {"agree": 14, "disagree": 0, "too_close_to_tell": 1}}}}, {"quantity": "the highest climb to pass the defect, in the harder direction, less the clean wall's barrier, in eV"}, {"quantity": "the barrier of the step through the defect, as the mean of its two directions, less the clean wall's, in eV"}]}